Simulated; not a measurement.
{"formula": "K4VS4", "space_group": "P4_2/nmc", "property": "magnetic ground state among collinear orders", "method": {"name": "r²SCAN+rVV10", "program": "dft", "known_error": "On insulators without a U in our tests, it told rightly whether a magnet has a net moment or is an antiferromagnet in 124 of 135, missed measured ordered moments by 0.4 μB on average, and gave an order to 9 of 22 that really have none. Its competing phases and elements may have used any of our builds. Put on one zero, their energies agreed within 0.13 meV per atom in nine of ten, but about one magnetic run in fifty ended in another state."}, "notes": ["The moments are spins alone, and a site's is that within a sphere whose radius is about 0.4 of its atom's shortest bond.", "Without a U, the gap in r²SCAN+rVV10 of a compound with moments on an open d shell can be several times too narrow."], "caution": "Some of these results are doubtful; see the notes after them.", "values": {"magnetic_order": "ferromagnetic", "kind_of_order_is_decided_in_this_method": false, "net_moment_μB_per_formula_unit": 1.0, "magnetisation_T": 0.045, "site_moments_μB": {"V": 0.88}, "list_of_orders": [{"order": "parallel spins", "energy_meV_per_magnetic_atom": 0}, {"order": "spins opposed in none of the V–V pairs at 6.69 Å and half at 7.04 Å", "energy_meV_per_magnetic_atom": 0.3}, {"order": "spins opposed in all of the V–V pairs at 6.69 Å and half at 7.04 Å", "energy_meV_per_magnetic_atom": 0.6}, {"order": "spins opposed in none of the V–V pairs at 6.69 Å and all at 7.04 Å", "energy_meV_per_magnetic_atom": 0.9}]}, "structure": {"origin_choice": 2, "cell": {"a": 8.761, "c": 6.693}, "sites": [["K", "8g", 0.25, 0.0268, 0.598], ["V", "2a", 0.75, 0.25, 0.75], ["S", "8g", 0.25, 0.5374, 0.0687]], "relaxed_in": "r²SCAN+rVV10", "starting_structure": "a guess, made by putting other elements into another crystal's structure, and relaxing or resizing it with learned potentials"}, "ground_state": {"method": "r²SCAN+rVV10", "program": "dft", "energy_above_hull_meV_per_atom": 0}, "notes_on_the_results": {"notes": ["By their coarse meshes of k-points, the list's energies can be several meV off.", "The lowest orders that were compared lie within 1 meV per magnetic atom of each other, so in this method the crystal would order only below about 10 K, if at all, unless other pairs of spins couple more strongly.", "The magnetic order is undecided, since the lowest states are too close to rank with confidence. One of them has opposed spins and no net moment, and the values are for another.", "This is the lowest state found from five collinear starts. The list's distances and energies, per V, are from rougher runs with fewer k-points, on the structure relaxed from parallel spins. With the full k-points, and relaxed only where that promised a gain, the best other state lies 0.3 meV per V higher. In the rougher runs, an opposed order at +0.6 meV per V has a gap in r²SCAN+rVV10 that is 0.09 eV wider than parallel spins'. The list leaves out the state without moments, which lies at +505."]}}